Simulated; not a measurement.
{"material": "P6₄22 TaSi₂(0001) on P-3m1 BaMg₂Sb₂(0001)", "family": "metals on semiconductors and insulators", "design": {"substrate": "BaMg2Sb2", "film": "TaSi2", "fit": 1}, "method": "One abrupt interface between two stoichiometric slabs in vacuum, at 0 K, with the film strained to the substrate. Indices are on the axes of each space group's standard setting. Each crystal was relaxed beforehand in r²SCAN+rVV10 in VASP. The learned potential PET-MAD ranked its faces and endings, and with D3 chose the arrangement, and but for magnetic metals and some other magnets set the film's thinning and inner displacements and each slab's far face, which DFT holds as they are. r²SCAN+rVV10 in our DFT code (PAW, 480 eV, dipole correction) relaxed up to 6 Å on each side of the interface, and the same atoms of each slab alone, for up to three pairs of endings. The values are those of the pair with the highest work of separation less the cost of its two cuts, which is the potential's less what the bare slabs gain in DFT. Band edges are those of the unstrained bulk crystals in HSE06, plus any spin–orbit shift from r²SCAN in VASP, lined up by the atoms' potentials in each slab's middle, and followed to the interface along any field there.", "check_against_measurements": {"summary": "The barriers were compared with published measurements on 249 pairs, whatever face was measured and with a pair's two barriers related by its measured gap, and were 0.45 eV off for electrons and 0.53 for holes (root mean square), with the largest misses on wide gaps. Their differences between two substrates under one metal beat predicting none, though for electrons only narrowly without the gaps of over 5 eV, but those between two metals on one substrate didn't: they were 0.44 eV off against 0.38, though 70% of those measured at 0.2 eV or more had the right sign. The works were compared with those of 62 pairs, mostly from liquid drops on ceramics or glass and then raised by 28% (the median by which the solid metals' calculated surface energies exceed their liquids' measured surface tensions), and were 0.76 J/m² too high on average, most of all on nitrides, SiC and diamond, and their differences were worse than predicting none (1.04 against 0.54 J/m²). The dipole is unchecked. Where two metals' barriers were calculated to differ by 0.65 eV or more, the measured difference was typically a third of that, so a ranking of metals is the calculation's, and may not hold in real contacts. The 25 electron barriers that were calculated at 0.6 eV or less, with 1.5 eV or more for holes, were 0.5 eV too low on average. About a fifth of the library was added after this comparison: most of its magnets, ordered alloys and semimetals, every crystal of over 24 atoms, and those with Pr, Nd or a noble gas. Eleven electron barriers with those metals, seven of them Cr's, were then 0.77 eV off, or 0.43 without Cr on BN, which was 2.2 eV too low. Three more were stopped unfinished.", "properties": {"electron barrier": {"bar": "missed, with an error in a change of substrate of 0.63 eV, against a bar of 0.40 and 1.31 for predicting no change", "least_change_taken_as_resolved": "0.65 eV"}, "hole barrier": {"bar": "missed, with an error in a change of substrate of 0.80 eV, against a bar of 0.40 and 1.71 for predicting no change", "least_change_taken_as_resolved": "0.8 eV"}}, "failed": {"a barrier's change between two metals on one substrate": "an error of 0.44 eV, against a bar of 0.40 and 0.38 for predicting no change", "work of separation": "an error in a change of 1.04 J/m², against a bar of 0.45 and 0.54 for predicting no change"}}, "known_limit": "Against measurements of liquid metals on crystals with a gap, this method's works of separation did worse than predicting no change. They are those of ideal, clean faces, and can be many times the measured ones, above all on diamond, SiC and nitrides.", "warnings": ["Nothing tests how far the two crystals would react in time, or whether this interface could be grown. Other faces, endings or oxygen contents can give very different values."], "substrate": {"formula": "BaMg2Sb2", "space_group": "P-3m1", "lattice_lengths_A": [4.776, 4.776, 8.149], "face": "(0001)", "cells_in_the_ending": 1, "outer_planes_before_relaxing": "Mg, Sb at 0.9 Å", "on_the_relaxed_bare_face": "each element's outermost atom lies at a depth of 0.0 Å for Mg, 0.5 Å for Sb and 2.8 Å for Ba", "hse06_gap_eV": 1.17, "r2scan_rvv10_gap_without_spin_orbit_coupling_eV": 1.16, "spin_orbit_coupling_included": true, "bare_ionisation_energy_eV": 4.18, "bare_electron_affinity_eV": 3.01}, "film": {"formula": "TaSi2", "space_group": "P6_422", "lattice_lengths_A": [4.767, 4.767, 6.553], "face": "(0001)", "cells_in_the_ending": 1, "outer_planes_before_relaxing": "TaSi₂, TaSi₂ at 2.2 Å", "on_the_relaxed_bare_face": "each element's outermost atom lies at a depth of 0.0 Å for Si and 0.2 Å for Ta", "note": "The lattice lengths are the unstrained crystal's, and the bare levels the strained film's.", "bare_work_function_eV": 4.25}, "fit": "1 cell of TaSi₂(0001) on 1 of BaMg₂Sb₂(0001), with [2-1-10] along [11-20], in 19.8 Å² and 33 atoms; the film is strained by +0.2% and +0.2% in the plane and +0.1% along its normal", "values": {"electron_barrier_eV": 0.38, "hole_barrier_eV": 0.78, "work_of_separation_J_per_m2": 1.7, "shortest_distance_across_A": 2.57, "interface_dipole_eV": 0.86}, "standard_errors": {}, "definitions": {"electron_barrier_eV": "The substrate's conduction edge less the Fermi level.", "hole_barrier_eV": "The Fermi level less the substrate's valence edge.", "work_of_separation_J_per_m2": "The energy to part the interface into two relaxed slabs, with the film still strained.", "shortest_distance_across_A": "The shortest distance between an atom of the substrate and one of the film.", "interface_dipole_eV": "How far joining raises the film's levels against the substrate's, from where a common vacuum level puts them."}, "search": ["the learned potential PET-MAD, with D3's dispersion, relaxed 32 placings, and has a work of separation of 1.95 J/m² for this one", "BaMg₂Sb₂ ends, before relaxing and in one cell of its face, in Mg, Sb at 0.9 Å", "TaSi₂ ends, before relaxing and in one cell of its face, in TaSi₂, TaSi₂ at 2.2 Å", "TaSi₂ is chiral, and the search may have laid it in either hand"], "other_endings": [], "bonding": "shortest distance across 2.57 Å (Si–Mg, the film's atom first); contacts within 1.17 times their covalent radii and 0.7 Å of both atoms' shortest: Si–Mg 5.1 per nm² at 2.57 Å, Ta–Sb 5.1 per nm² at 3.04 Å", "structure": {"cell_A": [[4.776, 0.0, 0.0], [-2.388, 4.136, 0.0], [0.0, 0.0, 50.4]], "symbols": "Mg Sb Ba Sb Mg Mg Sb Ba Sb Mg Mg Sb Ba Sb Mg Ta Si Si Ta Si Si Ta Si Si Ta Si Si Ta Si Si Ta Si Si", "substrate_atoms": 15, "positions_from_the_learned_potential_A": [[2.38, 1.38, 7.58], [-0.0, 2.76, 8.11], [0.0, 0.0, 10.42], [2.39, 1.38, 12.6], [0.0, 2.76, 13.48], [2.39, 1.38, 15.49], [0.0, 2.76, 16.37], [0.0, 0.0, 18.56], [2.39, 1.38, 20.75], [0.0, 2.76, 21.62], [2.39, 1.38, 23.64], [0.0, 2.76, 24.52], [2.39, 4.13, 26.68], [2.4, 1.37, 28.91], [0.07, 2.79, 29.54], [-1.66, 3.14, 42.72], [3.1, 0.43, 42.82], [0.75, 1.71, 42.82], [0.73, 3.14, 40.62], [3.18, 1.73, 40.62], [0.67, 0.42, 40.62], [1.92, 1.07, 38.46], [-0.47, 2.39, 38.45], [1.93, 3.89, 38.46], [-1.66, 3.14, 36.26], [3.17, 0.43, 36.3], [0.67, 1.72, 36.29], [0.73, 3.14, 34.16], [3.14, 1.71, 34.11], [0.66, 0.43, 34.08], [1.92, 1.08, 31.91], [-0.51, 2.45, 32.04], [1.96, 3.85, 31.91]], "relaxed_positions_A": [[2.38, 1.38, 7.58], [-0.0, 2.76, 8.11], [0.0, 0.0, 10.42], [2.39, 1.38, 12.6], [0.0, 2.76, 13.48], [2.39, 1.38, 15.49], [0.0, 2.76, 16.37], [0.0, 0.0, 18.56], [2.39, 1.38, 20.75], [0.0, 2.76, 21.62], [2.39, 1.38, 23.64], [0.0, 2.76, 24.52], [2.4, 4.13, 26.68], [2.43, 1.37, 28.91], [0.11, 2.79, 29.57], [-1.69, 3.15, 42.79], [3.07, 0.45, 42.89], [0.71, 1.73, 42.89], [0.7, 3.15, 40.69], [3.15, 1.74, 40.69], [0.64, 0.43, 40.69], [1.89, 1.08, 38.53], [-0.5, 2.4, 38.53], [1.9, 3.9, 38.53], [-1.69, 3.16, 36.32], [3.15, 0.44, 36.35], [0.63, 1.73, 36.34], [0.7, 3.16, 34.2], [3.11, 1.72, 34.13], [0.65, 0.44, 34.11], [1.91, 1.09, 31.89], [-0.52, 2.47, 32.04], [1.91, 3.82, 31.94]], "largest_force_eV_per_A": 0.022}, "run_times": ["structure search with the learned potential PET-MAD and D3 (33 atoms): 139 s on 16 vCPUs (AMD EPYC).", "r²SCAN+rVV10 potentials and edges of a bulk crystal in our DFT code (5 atoms): 6 s on 16 vCPUs (AMD EPYC).", "HSE06 band edges of a bulk crystal in our DFT code (5 atoms): 8 s on 16 vCPUs (AMD EPYC).", "r²SCAN+rVV10 relaxation of a slab in our DFT code, 3 runs (15 to 33 atoms): 21 to 110 s each on 16 vCPUs (AMD EPYC, Intel Xeon).", "r²SCAN+rVV10 single point of a slab in our DFT code, 3 runs (15 to 33 atoms): 13 to 128 s each on 16 vCPUs (AMD EPYC, Intel Xeon)."]}